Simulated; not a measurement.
{"material": "P4/mmm FePt(001) on I-42m Cu₂CdSnS₄(001)", "family": "metals on semiconductors and insulators", "design": {"substrate": "Cu2CdSnS4", "film": "FePt", "fit": 1}, "method": "One abrupt interface between two stoichiometric slabs in vacuum, at 0 K, with the film strained to the substrate. Indices are on the axes of each space group's standard setting. Each crystal was relaxed beforehand in r²SCAN+rVV10 in VASP. The learned potential PET-MAD ranked its faces and endings, and with D3 chose the arrangement, and but for magnetic metals and some other magnets set the film's thinning and inner displacements and each slab's far face, which DFT holds as they are. r²SCAN+rVV10 in our DFT code (PAW, 480 eV, dipole correction) relaxed up to 6 Å on each side of the interface, and the same atoms of each slab alone, for up to three pairs of endings. The values are those of the pair with the highest work of separation less the cost of its two cuts, which is the potential's less what the bare slabs gain in DFT. Band edges are those of the unstrained bulk crystals in HSE06, plus any spin–orbit shift from r²SCAN in VASP, lined up by the atoms' potentials in each slab's middle, and followed to the interface along any field there.", "check_against_measurements": {"summary": "The barriers were compared with published measurements on 249 pairs, whatever face was measured and with a pair's two barriers related by its measured gap, and were 0.45 eV off for electrons and 0.53 for holes (root mean square), with the largest misses on wide gaps. Their differences between two substrates under one metal beat predicting none, though for electrons only narrowly without the gaps of over 5 eV, but those between two metals on one substrate didn't: they were 0.44 eV off against 0.38, though 70% of those measured at 0.2 eV or more had the right sign. The works were compared with those of 62 pairs, mostly from liquid drops on ceramics or glass and then raised by 28% (the median by which the solid metals' calculated surface energies exceed their liquids' measured surface tensions), and were 0.76 J/m² too high on average, most of all on nitrides, SiC and diamond, and their differences were worse than predicting none (1.04 against 0.54 J/m²). The dipole is unchecked. Where two metals' barriers were calculated to differ by 0.65 eV or more, the measured difference was typically a third of that, so a ranking of metals is the calculation's, and may not hold in real contacts. The 25 electron barriers that were calculated at 0.6 eV or less, with 1.5 eV or more for holes, were 0.5 eV too low on average. About a fifth of the library was added after this comparison: most of its magnets, ordered alloys and semimetals, every crystal of over 24 atoms, and those with Pr, Nd or a noble gas. Eleven electron barriers with those metals, seven of them Cr's, were then 0.77 eV off, or 0.43 without Cr on BN, which was 2.2 eV too low. Three more were stopped unfinished.", "properties": {"electron barrier": {"bar": "missed, with an error in a change of substrate of 0.63 eV, against a bar of 0.40 and 1.31 for predicting no change", "least_change_taken_as_resolved": "0.65 eV"}, "hole barrier": {"bar": "missed, with an error in a change of substrate of 0.80 eV, against a bar of 0.40 and 1.71 for predicting no change", "least_change_taken_as_resolved": "0.8 eV"}}, "failed": {"a barrier's change between two metals on one substrate": "an error of 0.44 eV, against a bar of 0.40 and 0.38 for predicting no change", "work of separation": "an error in a change of 1.04 J/m², against a bar of 0.45 and 0.54 for predicting no change"}}, "warnings": ["Nothing tests how far the two crystals would react in time, or whether this interface could be grown. Other faces, endings or oxygen contents can give very different values."], "caution": "Some of these results are doubtful; see the notes after them.", "substrate": {"formula": "Cu2CdSnS4", "space_group": "I-42m", "lattice_lengths_A": [5.559, 5.559, 10.857], "face": "(001)", "cells_in_the_ending": 1, "outer_planes_before_relaxing": "Cu, S₂ at 1.2 Å, CdSn at 2.7 Å (the cut goes through a plane of Cu₂, and leaves it partly filled, with Cu)", "on_the_relaxed_bare_face": "each element's outermost atom lies at a depth of 0.0 Å for Cu, 0.1 Å for S, 1.6 Å for Cd and 1.6 Å for Sn", "hse06_gap_eV": 1.07, "r2scan_rvv10_gap_without_spin_orbit_coupling_eV": 0.29, "spin_orbit_coupling_included": true, "bare_ionisation_energy_eV": 5.59, "bare_electron_affinity_eV": 4.52}, "film": {"formula": "FePt", "space_group": "P4/mmm", "lattice_lengths_A": [2.727, 2.727, 3.709], "face": "(001)", "cells_in_the_ending": 1, "outer_planes_before_relaxing": "Fe, Pt at 1.9 Å", "on_the_relaxed_bare_face": "each element's outermost atom lies at a depth of 0.0 Å for Fe and 1.8 Å for Pt", "note": "The lattice lengths are the unstrained crystal's, and the bare levels the strained film's.", "bare_work_function_eV": 4.47}, "fit": "4 cells of FePt(001) on 1 of Cu₂CdSnS₄(001), with [010] along [100], in 30.9 Å² and 72 atoms; the film is strained by +1.9% and +1.9% in the plane and −2.1% along its normal", "values": {"electron_barrier_eV": 0.28, "hole_barrier_eV": 0.79, "work_of_separation_J_per_m2": 2.24, "shortest_distance_across_A": 2.31, "interface_dipole_eV": -0.33}, "standard_errors": {}, "definitions": {"electron_barrier_eV": "The substrate's conduction edge less the Fermi level.", "hole_barrier_eV": "The Fermi level less the substrate's valence edge.", "work_of_separation_J_per_m2": "The energy to part the interface into two relaxed slabs, with the film still strained.", "shortest_distance_across_A": "The shortest distance between an atom of the substrate and one of the film.", "interface_dipole_eV": "How far joining raises the film's levels against the substrate's, from where a common vacuum level puts them."}, "search": ["the learned potential PET-MAD, with D3's dispersion, relaxed 32 placings of 2 pairs of endings, and has a work of separation of 3.94 J/m² for this one", "Cu₂CdSnS₄ ends, before relaxing and in one cell of its face, in Cu, S₂ at 1.2 Å, CdSn at 2.7 Å (the cut goes through a plane of Cu₂, and leaves it partly filled, with Cu)", "FePt ends, before relaxing and in one cell of its face, in Fe, Pt at 1.9 Å", "the potential has no spin, and was given Cr in place of Fe", "in the search, ferromagnetic FePt kept its bulk's structure throughout"], "other_endings": [], "bonding": "shortest distance across 2.31 Å (Fe–S, the film's atom first); contacts within 1.17 times their covalent radii and 0.7 Å of both atoms' shortest: Fe–S 19.4 per nm² at 2.31–2.50 Å, Fe–Cu 12.9 per nm² at 2.64–2.71 Å, Fe–Sn 6.5 per nm² at 2.65–2.72 Å", "structure": {"cell_A": [[5.559, 0.0, 0.0], [0.0, 5.559, 0.0], [0.0, 0.0, 51.84]], "symbols": "Cu S S Cd Sn S S Cu Cu S S Cd Sn S S Cu Cu S S Cd Sn S S Cu Cu S S Cd Sn S S Cu Cu S S Cd Sn S S Cu Pt Fe Pt Fe Pt Fe Pt Fe Pt Fe Pt Fe Pt Fe Pt Fe Pt Fe Pt Fe Pt Fe Pt Fe Pt Fe Pt Fe Pt Fe Pt Fe", "substrate_atoms": 40, "positions_from_the_learned_potential_A": [[0.0, 2.79, 6.52], [4.01, 1.35, 6.6], [1.57, 4.21, 6.6], [0.0, 5.56, 8.11], [2.78, 2.78, 8.14], [1.44, 1.43, 9.67], [4.13, 4.12, 9.67], [2.78, 5.55, 10.84], [0.0, 2.77, 10.84], [1.34, 4.22, 12.04], [4.22, 1.34, 12.04], [2.78, 2.78, 13.56], [5.56, 5.56, 13.56], [4.22, 4.22, 15.08], [1.34, 1.34, 15.08], [5.56, 2.78, 16.27], [2.78, 5.56, 16.27], [4.12, 1.44, 17.47], [1.44, 4.12, 17.47], [5.56, 5.56, 18.99], [2.78, 2.78, 18.99], [1.44, 1.44, 20.51], [4.12, 4.12, 20.51], [2.78, 5.56, 21.7], [5.56, 2.78, 21.7], [1.34, 4.22, 22.89], [4.22, 1.34, 22.89], [2.78, 2.78, 24.41], [5.56, 5.56, 24.41], [4.22, 4.22, 25.93], [1.34, 1.34, 25.93], [0.06, 2.87, 27.13], [2.75, 5.43, 27.29], [3.98, 1.62, 28.18], [1.53, 3.84, 28.54], [0.49, 0.46, 28.82], [3.84, 2.65, 30.45], [1.11, 0.77, 31.36], [3.89, 5.11, 30.85], [1.1, 3.44, 30.82], [1.11, 0.71, 45.32], [5.28, 2.1, 43.5], [1.11, 0.71, 41.68], [5.28, 2.1, 39.87], [1.11, 0.71, 38.05], [5.28, 2.1, 36.24], [1.11, 0.71, 34.42], [5.28, 2.1, 32.61], [3.89, 0.71, 45.32], [2.5, 2.1, 43.5], [3.89, 0.71, 41.68], [2.5, 2.1, 39.87], [3.89, 0.71, 38.05], [2.5, 2.1, 36.24], [3.89, 0.71, 34.42], [2.5, 2.1, 32.61], [1.11, 3.49, 45.32], [5.28, 4.88, 43.5], [1.11, 3.49, 41.68], [5.28, 4.88, 39.87], [1.11, 3.49, 38.05], [5.28, 4.88, 36.24], [1.11, 3.49, 34.42], [5.28, 4.88, 32.61], [3.89, 3.49, 45.32], [2.5, 4.88, 43.5], [3.89, 3.49, 41.68], [2.5, 4.88, 39.87], [3.89, 3.49, 38.05], [2.5, 4.88, 36.24], [3.89, 3.49, 34.42], [2.5, 4.88, 32.61]], "relaxed_positions_A": [[0.0, 2.79, 6.52], [4.01, 1.35, 6.6], [1.57, 4.21, 6.6], [0.0, 5.56, 8.11], [2.78, 2.78, 8.14], [1.44, 1.43, 9.67], [4.13, 4.12, 9.67], [2.78, 5.55, 10.84], [0.0, 2.77, 10.84], [1.34, 4.22, 12.04], [4.22, 1.34, 12.04], [2.78, 2.78, 13.56], [5.56, 5.56, 13.56], [4.22, 4.22, 15.08], [1.34, 1.34, 15.08], [5.56, 2.78, 16.27], [2.78, 5.56, 16.27], [4.12, 1.44, 17.47], [1.44, 4.12, 17.47], [5.56, 5.56, 18.99], [2.78, 2.78, 18.99], [1.44, 1.44, 20.51], [4.12, 4.12, 20.51], [2.78, 5.56, 21.7], [5.56, 2.78, 21.7], [1.34, 4.22, 22.89], [4.22, 1.34, 22.89], [2.78, 2.78, 24.41], [5.56, 5.56, 24.41], [4.22, 4.22, 25.93], [1.34, 1.34, 25.93], [0.05, 2.84, 27.12], [2.73, 5.44, 27.29], [3.94, 1.65, 28.17], [1.52, 3.83, 28.53], [0.4, 0.41, 28.8], [3.86, 2.51, 30.53], [1.18, 0.95, 31.3], [4.0, 5.0, 30.81], [1.16, 3.39, 30.77], [1.16, 0.75, 45.39], [5.33, 2.14, 43.57], [1.16, 0.75, 41.76], [5.33, 2.14, 39.94], [1.16, 0.75, 38.12], [5.3, 2.13, 36.3], [1.16, 0.73, 34.56], [5.41, 2.19, 32.73], [3.94, 0.75, 45.39], [2.55, 2.14, 43.57], [3.94, 0.75, 41.76], [2.55, 2.14, 39.94], [3.94, 0.75, 38.12], [2.59, 2.13, 36.3], [3.94, 0.74, 34.41], [2.46, 2.2, 32.77], [1.16, 3.53, 45.39], [5.33, 4.91, 43.57], [1.16, 3.53, 41.76], [5.33, 4.91, 39.94], [1.16, 3.53, 38.12], [5.29, 4.92, 36.32], [1.16, 3.54, 34.57], [5.43, 4.85, 32.64], [3.94, 3.53, 45.39], [2.55, 4.91, 43.57], [3.94, 3.53, 41.76], [2.55, 4.91, 39.94], [3.94, 3.53, 38.12], [2.59, 4.92, 36.31], [3.95, 3.54, 34.43], [2.49, 4.85, 32.62]], "largest_force_eV_per_A": 0.059}, "notes_on_the_results": {"known_limit": "Against measurements of liquid metals on crystals with a gap, this method's works of separation did worse than predicting no change. They are those of ideal, clean faces, and can be many times the measured ones, above all on diamond, SiC and nitrides. Our DFT code often warns that a k-mesh, which is shifted off Γ, lacks the crystal's symmetry. For 107 bulk crystals with that warning, the HSE06 gaps were within 0.1 eV of VASP's. Its effect on the slabs is untested. ", "warnings": ["Cu₂CdSnS₄'s bare levels, and so the dipole, are those of its partly filled plane, and may be far from a real surface's. So may the line-up, where the crystals hardly bond.", "The joined cell has rearranged, moving an atom of Cu in Cu₂CdSnS₄ by 2.2 Å, and another search could end elsewhere."]}, "run_times": ["structure search with the learned potential PET-MAD and D3 (72 atoms): 117 s on 16 vCPUs (Intel Xeon).", "r²SCAN+rVV10 potentials and edges of a bulk crystal in our DFT code (8 atoms): 5 s on 16 vCPUs (AMD EPYC).", "HSE06 band edges of a bulk crystal in our DFT code (8 atoms): 10 s on 16 vCPUs (AMD EPYC).", "r²SCAN+rVV10 relaxation of a slab in our DFT code, 3 runs (32 to 72 atoms): 74 to 1,145 s each on 16 vCPUs (AMD EPYC, Intel Xeon).", "r²SCAN+rVV10 single point of a slab in our DFT code, 3 runs (32 to 72 atoms): 70 to 437 s each on 16 vCPUs (AMD EPYC, Intel Xeon)."]}